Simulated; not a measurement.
{"formula": "Li2PdP4O12", "space_group": "P-1", "property": "orbital make-up of the electronic states", "method": {"name": "r²SCAN, with Löwdin's projections of the states", "program": "our DFT code", "known_error": "In our tests on 61 crystals, our DFT code and VASP agreed within 0.05 eV on a centre and 1 point on a share nine times in ten, but another choice of orbitals often changes a share by 10 to 60% of itself, and typically moves a centre by 0.1 eV, or by 0.3 for an early metal's d and 0.7 for a metal's p."}, "notes": ["Our DFT code projects the states on free atoms' orbitals, made orthogonal by Löwdin's method, and our own script averages over energy, so counts and shares are approximate.", "A shell's centre is the mean energy of the middle 80% of its filled states, over all its element's atoms, and its marks are the means around their 10% and 90% points. Its count includes its share of the bonds, so a formally empty shell has one too.", "Energies are from the valence-band top, and states are counted down to −12 eV. A shell may have gaps between its marks, so its centre is a mean and needn't be a level. Weight in a distant band can pull a mark far out, and the centre too.", "The shares of the highest filled and the lowest empty state are means over any states that are degenerate with them. Those within 0.3 eV can differ, since a flatter band nearby can outweigh that state.", "The rest of the states lies in shells that aren't named, such as most elements' outer s, or in no orbital, as between the atoms. Most metals' empty p shells aren't projected on, so their neighbours' counts and shares take in part of that weight.", "The remaining notes are on the crystal's structure and ground state.", "In our tests on compounds of Rh, Ir, Pd, Pt or Au with oxygen or a halogen, the gap in r²SCAN was typically 30 to 50% narrower than HSE06's, which may itself be too wide."], "caution": "Some of these results are doubtful; see the notes after them.", "structure": {"cell": {"a": 5.218, "b": 6.974, "c": 7.1, "alpha": 108.27, "beta": 94.09, "gamma": 106.17}, "sites": [["Li", "2i", 0.354, 0.2823, 0.4336], ["Pd", "1a", 0, 0, 0], ["P", "2i", 0.132, 0.5722, 0.7723], ["P", "2i", 0.3246, 0.7873, 0.2082], ["O", "2i", 0.0468, 0.6649, 0.2606], ["O", "2i", 0.0532, 0.2912, 0.2029], ["O", "2i", 0.2891, 0.9936, 0.1992], ["O", "2i", 0.2982, 0.5612, 0.6122], ["O", "2i", 0.3242, 0.6403, 0.9836], ["O", "2i", 0.4361, 0.1932, 0.6575]], "relaxed_in": "r²SCAN", "starting_structure": "a guess, made by putting other elements into another crystal's structure, and relaxing or resizing it with learned potentials"}, "values": {"filled_shells": {"Pd 4d": {"electrons_per_atom": 8.5, "centre_eV": -1.12, "lower_mark_eV": -5.2, "upper_mark_eV": -0.1}, "P 3p": {"electrons_per_atom": 1.1, "centre_eV": -6.63, "lower_mark_eV": -10.6, "upper_mark_eV": -2.7}, "O 2p": {"electrons_per_atom": 4.9, "centre_eV": -3.98, "lower_mark_eV": -7.9, "upper_mark_eV": -1.6}}, "shares_within_0.3_eV_of_the_valence_band_top_percent": {"Pd 4d": 73, "O 2p": 22, "P 3p": 1, "the rest": 4}, "shares_within_0.3_eV_of_the_conduction_band_bottom_percent": {"Pd 4d": 57, "O 2p": 31, "P 3p": 3, "the rest": 10}, "shares_of_the_highest_filled_state_percent": {"Pd 4d": 70, "O 2p": 25, "P 3p": 1, "the rest": 5}, "shares_of_the_lowest_empty_state_percent": {"Pd 4d": 57, "O 2p": 29, "P 3p": 4, "the rest": 10}}, "ground_state": {"method": "r²SCAN", "program": "our DFT code", "energy_above_hull_meV_per_atom": 0, "magnetic_order": "none"}, "notes_on_the_results": {"notes": ["What a shell has below the lowest energy that is counted, as in the 2s bands of N, O and F, is left out, so its count can be short. That limit may run through a band here, so the marks and centres of P 3p may depend on it."]}, "run_times": {"this_property": ["Our DFT code, r²SCAN single point with density of states (19 atoms, 80 k-points, 891-point k-mesh for the density of states): 30 s on 16 vCPUs (AMD EPYC)."]}}